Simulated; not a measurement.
{"series": "Wet etching by HF₂⁻, with 2 further water molecules: Ge(SiH₃)–SiH₃, with H or OH on the centre", "what_changes": "the number of OH groups on the centre", "about": "These values are gathered from the members' own records, and the series may have further members that aren't given here. A pair of members is compared in the methods that have both. The methods disagree on it if two put it in opposite orders, each by more than any stated margin, and it's otherwise too close to tell if one is within that margin. Signs are counted likewise. A percentage is null where the mean size is within the margin. Agreement between methods doesn't show that they're right.", "quantities": [{"quantity": "the free-energy barrier at 25 °C, in kJ/mol, as the largest rise from the separate reactants, their complex or an intermediate", "methods_and_checks": ["Each cluster is a free molecule, whose name gives the bond that breaks after a dash, or as atoms 1 and 2 of its SMILES, and one step's rate isn't a film's etch rate. The functionals' values are def2-TZVPD single points by PySCF 2.15.1, in SMD water unless another continuum is named, on B3LYP-D4's structures, which a learned potential proposed, and with B3LYP-D4's vibrations. Any CCSD(T) is Psi4 1.11's DLPNO, with MP2's correction to the basis limit and ωB97M-V's solvation. The separate reactants are the cluster alone, and the etchant with its waters, each at 1 mol/L but for water, which is pure. Every method's barrier is along the path whose top is the lowest found by ωB97M-V, though it may start from a minimum beside that path, and every method's highest free energy is on that same path, which needn't be the lowest by the other methods. These calculations missed their check against measurements. ωB97M-V's barriers are 13 kJ/mol (17%) off on average for molecules in water, and order 49 of 53 clearly different pairs rightly, but its differences are about as far off as the measured ones are large. Against films' etch rates it's 27 kJ/mol (30%) off for Si, Ge and their compounds, and 44 (54%) too low for metals' oxides. It orders only 24 of 35 clear pairs of films rightly, and wrongly makes nitride faster than silica in dilute HF, and Ge slower than Si in H₂O₂."], "members": [{"member": "GeH₂(SiH₃)–SiH₃", "note": "Direct.", "ωB97M-V": 164.9, "PBE0-D3(BJ)": 170.7, "r²SCAN-D4": 160.2, "LC-ωPBE-D3(BJ)": 179.2, "CCSD(T)": 184.9, "ωB97M-V in C-PCM": 169.4}, {"member": "Ge(SiH₃)(OH)₂–SiH₃", "note": "Associative.", "ωB97M-V": 141.4, "PBE0-D3(BJ)": 143.4, "r²SCAN-D4": 138.3, "LC-ωPBE-D3(BJ)": 160.2, "ωB97M-V in C-PCM": 137.3}], "agreement": {"margin": 4.0, "all methods": {"on_each_member's_sign": {"agree": 2, "disagree": 0}, "on_each_pair's_order": {"agree": 1, "disagree": 0}}, "PBE0-D3(BJ) against ωB97M-V": {"on_each_member's_sign": {"agree": 2, "disagree": 0}, "on_each_pair's_order": {"agree": 1, "disagree": 0}, "mean_difference": 3.9, "mean_absolute_difference_as_percent_of_the_mean_size": 2.5, "mean_absolute_difference_in_changes_between_members_as_percent_of_their_mean_size": 16.2}, "r²SCAN-D4 against ωB97M-V": {"on_each_member's_sign": {"agree": 2, "disagree": 0}, "on_each_pair's_order": {"agree": 1, "disagree": 0}, "mean_difference": -3.9, "mean_absolute_difference_as_percent_of_the_mean_size": 2.5, "mean_absolute_difference_in_changes_between_members_as_percent_of_their_mean_size": 6.8}, "LC-ωPBE-D3(BJ) against ωB97M-V": {"on_each_member's_sign": {"agree": 2, "disagree": 0}, "on_each_pair's_order": {"agree": 1, "disagree": 0}, "mean_difference": 16.5, "mean_absolute_difference_as_percent_of_the_mean_size": 10.8, "mean_absolute_difference_in_changes_between_members_as_percent_of_their_mean_size": 19.1}, "ωB97M-V in C-PCM against ωB97M-V": {"on_each_member's_sign": {"agree": 2, "disagree": 0}, "on_each_pair's_order": {"agree": 1, "disagree": 0}, "mean_difference": 0.2, "mean_absolute_difference_as_percent_of_the_mean_size": 2.8, "mean_absolute_difference_in_changes_between_members_as_percent_of_their_mean_size": 36.6}}}, {"quantity": "the path's highest free energy above the separate reactants at 25 °C, in kJ/mol", "methods_and_checks": ["Each cluster is a free molecule, whose name gives the bond that breaks after a dash, or as atoms 1 and 2 of its SMILES, and one step's rate isn't a film's etch rate. The functionals' values are def2-TZVPD single points by PySCF 2.15.1, in SMD water unless another continuum is named, on B3LYP-D4's structures, which a learned potential proposed, and with B3LYP-D4's vibrations. Any CCSD(T) is Psi4 1.11's DLPNO, with MP2's correction to the basis limit and ωB97M-V's solvation. The separate reactants are the cluster alone, and the etchant with its waters, each at 1 mol/L but for water, which is pure. Every method's barrier is along the path whose top is the lowest found by ωB97M-V, though it may start from a minimum beside that path, and every method's highest free energy is on that same path, which needn't be the lowest by the other methods. These calculations missed their check against measurements. ωB97M-V's barriers are 13 kJ/mol (17%) off on average for molecules in water, and order 49 of 53 clearly different pairs rightly, but its differences are about as far off as the measured ones are large. Against films' etch rates it's 27 kJ/mol (30%) off for Si, Ge and their compounds, and 44 (54%) too low for metals' oxides. It orders only 24 of 35 clear pairs of films rightly, and wrongly makes nitride faster than silica in dilute HF, and Ge slower than Si in H₂O₂."], "members": [{"member": "GeH₂(SiH₃)–SiH₃", "ωB97M-V": 164.9, "PBE0-D3(BJ)": 170.7, "r²SCAN-D4": 160.2, "LC-ωPBE-D3(BJ)": 179.2, "CCSD(T)": 184.9, "ωB97M-V in C-PCM": 169.4}, {"member": "Ge(SiH₃)(OH)₂–SiH₃", "ωB97M-V": 141.4, "PBE0-D3(BJ)": 143.4, "r²SCAN-D4": 138.3, "LC-ωPBE-D3(BJ)": 160.2, "ωB97M-V in C-PCM": 137.3}], "agreement": {"margin": 4.0, "all methods": {"on_each_member's_sign": {"agree": 2, "disagree": 0}, "on_each_pair's_order": {"agree": 1, "disagree": 0}}, "PBE0-D3(BJ) against ωB97M-V": {"on_each_member's_sign": {"agree": 2, "disagree": 0}, "on_each_pair's_order": {"agree": 1, "disagree": 0}, "mean_difference": 3.9, "mean_absolute_difference_as_percent_of_the_mean_size": 2.5, "mean_absolute_difference_in_changes_between_members_as_percent_of_their_mean_size": 16.2}, "r²SCAN-D4 against ωB97M-V": {"on_each_member's_sign": {"agree": 2, "disagree": 0}, "on_each_pair's_order": {"agree": 1, "disagree": 0}, "mean_difference": -3.9, "mean_absolute_difference_as_percent_of_the_mean_size": 2.5, "mean_absolute_difference_in_changes_between_members_as_percent_of_their_mean_size": 6.8}, "LC-ωPBE-D3(BJ) against ωB97M-V": {"on_each_member's_sign": {"agree": 2, "disagree": 0}, "on_each_pair's_order": {"agree": 1, "disagree": 0}, "mean_difference": 16.5, "mean_absolute_difference_as_percent_of_the_mean_size": 10.8, "mean_absolute_difference_in_changes_between_members_as_percent_of_their_mean_size": 19.1}, "ωB97M-V in C-PCM against ωB97M-V": {"on_each_member's_sign": {"agree": 2, "disagree": 0}, "on_each_pair's_order": {"agree": 1, "disagree": 0}, "mean_difference": 0.2, "mean_absolute_difference_as_percent_of_the_mean_size": 2.8, "mean_absolute_difference_in_changes_between_members_as_percent_of_their_mean_size": 36.6}}}]}